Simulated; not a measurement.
{"material": "Fm-3m VN(100) on Fm-3m Na₂Se(111)", "family": "metals on semiconductors and insulators", "design": {"substrate": "Na2Se", "film": "VN", "fit": 1}, "method": "One abrupt interface between two stoichiometric slabs in vacuum, at 0 K, with the film strained to the substrate. Each crystal was relaxed beforehand in r²SCAN+rVV10 in VASP. The learned potential PET-MAD ranked its faces and endings, and with D3 chose the arrangement, and but for a ferromagnet set the film's thinning and inner displacements and each slab's far face, which DFT holds as they are. r²SCAN+rVV10 in our DFT code (PAW, 480 eV, dipole correction) relaxed up to 6 Å on each side of the interface, and the same atoms of each slab alone, for up to three pairs of endings. The values are those of the pair with the highest work of separation less what its two cuts cost in the potential. Band edges are those of the unstrained bulk crystals in HSE06, plus any spin–orbit shift from r²SCAN in VASP, lined up by the atoms' potentials in each slab's middle, and followed to the interface along any field there.", "check_against_measurements": {"summary": "The barriers were compared with published measurements on 249 pairs, whatever face was measured and with a pair's two barriers related by its measured gap, and were 0.45 eV off for electrons and 0.53 for holes (root mean square), with the largest misses on wide gaps. Their differences between two substrates under one metal beat predicting none, though for electrons only narrowly without the gaps of over 5 eV, but those between two metals on one substrate didn't: they were 0.44 eV off against 0.38, though 70% of those measured at 0.2 eV or more had the right sign. The works were compared with those of 62 pairs, mostly from liquid drops on ceramics or glass and then raised by 28% (the median by which the solid metals' calculated surface energies exceed their liquids' measured surface tensions), and were 0.76 J/m² too high on average, most of all on nitrides, SiC and diamond, and their differences were worse than predicting none (1.04 against 0.54 J/m²). The dipole is unchecked. Where two metals' barriers were calculated to differ by 0.65 eV or more, the measured difference was typically a third of that, so a ranking of metals is the calculation's, and may not hold in real contacts. The 25 electron barriers that were calculated at 0.6 eV or less, with 1.5 eV or more for holes, were 0.5 eV too low on average. About a fifth of the library was added after this comparison: most of its magnets, ordered alloys and semimetals, every crystal of over 24 atoms, and those with Pr, Nd or a noble gas. Eleven electron barriers with those metals, seven of them Cr's, were then 0.77 eV off, or 0.43 without Cr on BN, which was 2.2 eV too low. Three more were stopped unfinished.", "properties": {"electron barrier": {"bar": "missed, with an error in a change of substrate of 0.63 eV, against a bar of 0.40 and 1.31 for predicting no change", "least_change_taken_as_resolved": "0.65 eV"}, "hole barrier": {"bar": "missed, with an error in a change of substrate of 0.80 eV, against a bar of 0.40 and 1.71 for predicting no change", "least_change_taken_as_resolved": "0.8 eV"}}, "failed": {"a barrier's change between two metals on one substrate": "an error of 0.44 eV, against a bar of 0.40 and 0.38 for predicting no change", "work of separation": "an error in a change of 1.04 J/m², against a bar of 0.45 and 0.54 for predicting no change"}}, "known_limit": "Against measurements of liquid metals on crystals with a gap, this method's works of separation did worse than predicting no change. They are those of ideal, clean faces, and can be many times the measured ones, above all on diamond, SiC and nitrides. Our DFT code often warns that a k-mesh, which is shifted off Γ, lacks the crystal's symmetry. For 107 bulk crystals with that warning, the HSE06 gaps were within 0.1 eV of VASP's. Its effect on the slabs is untested.", "warnings": ["Nothing tests whether the two crystals would react, or whether this interface could be grown. Other faces, endings or oxygen contents can give very different values."], "substrate": {"formula": "Na2Se", "space_group": "Fm-3m", "lattice_lengths_A": [6.736, 6.736, 6.736], "face": "(111)", "cells_in_the_ending": 1, "outer_planes_before_relaxing": "Na, Se at 1.0 Å, Na at 1.9 Å", "hse06_gap_eV": 2.95, "spin_orbit_coupling_included": true, "bare_ionisation_energy_eV": 4.52, "bare_electron_affinity_eV": 1.57}, "film": {"formula": "VN", "space_group": "Fm-3m", "lattice_lengths_A": [4.099, 4.099, 4.099], "face": "(100)", "cells_in_the_ending": 1, "outer_planes_before_relaxing": "VN, VN at 2.0 Å", "bare_work_function_eV": 3.82}, "fit": "12 cells of VN(100) on 5 of Na₂Se(111), with [001] along [1-21], in 98.2 Å² and 219 atoms; the film is strained by +0.6% and −3.2% in the plane and +1.0% along its normal", "values": {"electron_barrier_eV": 1.36, "hole_barrier_eV": 1.59, "work_of_separation_J_per_m2": 0.42, "shortest_distance_across_A": 2.56, "interface_dipole_eV": 0.89}, "standard_errors": {}, "definitions": {"electron_barrier_eV": "The substrate's conduction edge less the Fermi level.", "hole_barrier_eV": "The Fermi level less the substrate's valence edge.", "work_of_separation_J_per_m2": "The energy to part the interface into two relaxed slabs, with the film still strained.", "shortest_distance_across_A": "The shortest distance between an atom of the substrate and one of the film.", "interface_dipole_eV": "How far joining raises the film's levels against the substrate's, from where a common vacuum level puts them."}, "search": ["the learned potential PET-MAD, with D3's dispersion, relaxed 32 placings, and has a work of separation of 0.72 J/m² for this one", "Na₂Se ends, before relaxing and in one cell of its face, in Na, Se at 1.0 Å, Na at 1.9 Å", "VN ends, before relaxing and in one cell of its face, in VN, VN at 2.0 Å"], "other_endings": [], "bonding": "shortest distance across 2.56 Å (N–Na, the film's atom first); contacts within 1.17 times their covalent radii and 0.7 Å of both atoms' shortest: N–Na 5.1 per nm² at 2.56–2.75 Å, V–Na 7.1 per nm² at 3.01–3.19 Å", "structure": {"cell_A": [[0.0, 8.249, 0.0], [-11.907, -4.125, 0.0], [0.0, 0.0, 44.8]], "symbols": "Na Se Na Na Se Na Na Se Na Na Se Na Na Se Na Na Se Na Na Se Na Na Se Na Na Se Na Na Se Na Na Se Na Na Se Na Na Se Na Na Se Na Na Se Na Na Se Na Na Se Na Na Se Na Na Se Na Na Se Na Na Se Na Na Se Na Na Se Na Na Se Na Na Se Na V N V N V N V N V N V N V N V N V N V N V N V N V N V N V N V N V N V N V N V N V N V N V N V N V N V N V N V N V N V N V N V N V N V N V N V N V N V N V N V N V N V N V N V N V N V N V N V N V N V N V N V N V N V N V N V N V N V N V N V N V N V N V N V N V N V N V N V N V N V N V N V N", "substrate_atoms": 75, "positions_from_the_learned_potential_A": [[-7.14, 1.38, 7.3], [-9.52, 2.75, 8.17], [-9.52, 0.01, 9.19], [-9.53, 2.75, 11.12], [-9.53, -0.0, 12.09], [-7.14, 1.37, 13.06], [-9.53, -0.0, 15.01], [-7.14, 1.37, 15.98], [-9.53, 2.75, 16.95], [-7.14, 1.37, 18.9], [-9.53, 2.75, 19.87], [-9.53, -0.01, 20.83], [-9.54, 2.74, 22.74], [-9.54, -0.02, 23.75], [-7.15, 1.47, 24.52], [-2.38, 1.38, 7.3], [-4.76, 2.75, 8.17], [-4.75, 0.01, 9.19], [-4.77, 2.75, 11.12], [-4.76, -0.0, 12.09], [-2.38, 1.37, 13.06], [-4.76, -0.0, 15.01], [-2.38, 1.37, 15.98], [-4.76, 2.75, 16.95], [-2.38, 1.37, 18.9], [-4.76, 2.75, 19.87], [-4.76, -0.01, 20.83], [-4.76, 2.74, 22.74], [-4.76, -0.02, 23.75], [-2.36, 1.41, 24.53], [-4.76, 5.5, 7.3], [-7.14, -1.37, 8.17], [-7.13, 4.13, 9.19], [-7.15, -1.38, 11.12], [-7.14, 4.12, 12.09], [-4.76, 5.5, 13.06], [-7.14, 4.12, 15.01], [-4.76, 5.5, 15.98], [-7.14, -1.37, 16.95], [-4.76, 5.5, 18.9], [-7.14, -1.37, 19.87], [-7.14, 4.14, 20.83], [-7.15, -1.36, 22.77], [-7.15, 4.16, 23.78], [-4.76, 5.44, 24.55], [-9.52, -2.75, 7.3], [-11.9, -1.37, 8.17], [-11.9, -4.12, 9.19], [-0.01, 2.75, 11.12], [0.0, 0.0, 12.09], [-9.53, -2.75, 13.06], [0.0, 0.0, 15.01], [-9.53, -2.75, 15.98], [0.0, 2.75, 16.95], [-9.53, -2.75, 18.9], [-0.0, 2.75, 19.87], [-11.91, -4.12, 20.82], [-11.9, -1.37, 22.75], [-11.9, -4.12, 23.74], [-9.54, -2.81, 24.55], [-11.9, 1.38, 7.3], [-2.37, 6.88, 8.17], [-2.37, 4.13, 9.19], [-2.39, 6.87, 11.12], [-2.38, 4.12, 12.09], [-11.91, 1.37, 13.06], [-2.38, 4.12, 15.01], [0.0, 5.5, 15.98], [-2.38, 6.87, 16.95], [0.0, 5.5, 18.9], [-2.38, 6.87, 19.87], [-2.38, 4.13, 20.82], [-2.39, 6.88, 22.75], [-2.4, 4.13, 23.74], [-0.03, 5.53, 24.54], [-11.12, 2.5, 37.24], [-9.13, 2.5, 37.5], [-11.11, 0.44, 35.44], [-11.11, 2.5, 35.31], [-11.12, 2.5, 33.26], [-11.12, 0.44, 33.26], [-11.14, 0.61, 31.33], [-11.11, 2.6, 31.18], [-11.12, 2.65, 29.03], [-11.13, 0.52, 29.2], [-11.09, 0.35, 27.26], [-11.13, 2.48, 26.98], [-5.16, 4.56, 37.24], [-3.18, 4.57, 37.5], [-5.16, 2.5, 35.44], [-5.16, 4.56, 35.31], [-5.16, 4.57, 33.26], [-5.16, 2.5, 33.26], [-5.17, 2.4, 31.33], [-5.17, 4.52, 31.17], [-5.17, 4.47, 28.99], [-5.16, 2.46, 29.17], [-5.15, 2.59, 27.23], [-5.15, 4.61, 26.96], [-3.18, 6.63, 37.24], [-1.19, 6.63, 37.5], [-3.18, 4.56, 35.44], [-3.18, 6.63, 35.31], [-3.18, 6.63, 33.26], [-3.18, 4.57, 33.26], [-3.2, 4.73, 31.33], [-3.18, 6.72, 31.18], [-3.18, 6.75, 29.05], [-3.19, 4.65, 29.17], [-3.15, 4.48, 27.17], [-3.19, 6.62, 27.0], [-1.19, 0.44, 37.24], [-11.11, -3.68, 37.5], [-1.19, 6.63, 35.44], [-1.19, 0.44, 35.31], [-1.19, 0.44, 33.26], [-1.19, 6.63, 33.26], [-1.19, 6.52, 31.33], [-1.19, 0.4, 31.18], [-1.19, 0.35, 29.04], [-1.2, 6.58, 29.18], [-1.22, 6.74, 27.24], [-1.22, 0.49, 27.0], [-11.12, -1.62, 37.24], [-9.13, -1.62, 37.5], [-11.11, -3.69, 35.44], [-11.11, -1.62, 35.31], [-11.12, -1.62, 33.26], [-11.12, -3.68, 33.26], [-11.1, -3.52, 31.33], [-11.13, -1.53, 31.18], [-11.11, -1.5, 29.05], [-11.11, -3.6, 29.17], [-11.15, -3.78, 27.18], [-11.1, -1.63, 27.0], [-9.13, 4.56, 37.24], [-7.14, 4.57, 37.5], [-9.13, 2.5, 35.44], [-9.13, 4.56, 35.31], [-9.13, 4.57, 33.26], [-9.13, 2.5, 33.26], [-9.12, 2.4, 31.33], [-9.13, 4.52, 31.17], [-9.13, 4.47, 28.99], [-9.13, 2.46, 29.17], [-9.15, 2.59, 27.23], [-9.15, 4.61, 26.96], [-7.15, -1.62, 37.24], [-5.16, -1.62, 37.5], [-7.15, 4.56, 35.44], [-7.14, -1.62, 35.31], [-7.15, -1.62, 33.26], [-7.15, 4.57, 33.26], [-7.15, 4.72, 31.32], [-7.15, -1.53, 31.19], [-7.15, -1.52, 29.06], [-7.15, 4.65, 29.15], [-7.15, 4.48, 27.11], [-7.15, -1.62, 26.99], [-5.16, 0.44, 37.24], [-3.18, 0.44, 37.5], [-5.16, -1.62, 35.44], [-5.16, 0.44, 35.31], [-5.16, 0.44, 33.26], [-5.16, -1.62, 33.26], [-5.16, -1.74, 31.33], [-5.16, 0.39, 31.2], [-5.16, 0.34, 29.09], [-5.16, -1.68, 29.19], [-5.18, -1.48, 27.25], [-5.18, 0.49, 27.06], [-3.18, 2.5, 37.24], [-1.19, 2.5, 37.5], [-3.18, 0.44, 35.44], [-3.18, 2.5, 35.31], [-3.18, 2.5, 33.26], [-3.18, 0.44, 33.26], [-3.17, 0.61, 31.33], [-3.19, 2.6, 31.17], [-3.18, 2.65, 29.03], [-3.18, 0.53, 29.2], [-3.21, 0.35, 27.26], [-3.17, 2.48, 26.98], [-1.19, 4.56, 37.24], [-11.11, 0.44, 37.5], [-1.19, 2.5, 35.44], [-1.19, 4.56, 35.31], [-1.19, 4.57, 33.26], [-1.19, 2.5, 33.26], [-1.21, 2.39, 31.33], [-1.21, 4.52, 31.18], [-1.21, 4.47, 29.04], [-1.19, 2.46, 29.18], [-1.17, 2.62, 27.24], [-1.17, 4.62, 27.01], [-9.13, 0.44, 37.24], [-7.14, 0.44, 37.5], [-9.13, -1.62, 35.44], [-9.13, 0.44, 35.31], [-9.13, 0.44, 33.26], [-9.13, -1.62, 33.26], [-9.15, -1.74, 31.33], [-9.14, 0.39, 31.2], [-9.14, 0.34, 29.09], [-9.13, -1.68, 29.19], [-9.12, -1.48, 27.25], [-9.12, 0.49, 27.06], [-7.15, 2.5, 37.24], [-5.16, 2.5, 37.5], [-7.15, 0.44, 35.44], [-7.14, 2.5, 35.31], [-7.15, 2.5, 33.26], [-7.15, 0.44, 33.26], [-7.16, 0.61, 31.34], [-7.15, 2.6, 31.17], [-7.15, 2.66, 29.02], [-7.15, 0.52, 29.21], [-7.15, 0.36, 27.3], [-7.15, 2.47, 26.98]], "relaxed_positions_A": [[-7.14, 1.38, 7.3], [-9.52, 2.75, 8.17], [-9.52, 0.01, 9.19], [-9.53, 2.75, 11.12], [-9.53, 0.0, 12.09], [-7.14, 1.37, 13.06], [-9.53, 0.0, 15.01], [-7.14, 1.37, 15.98], [-9.53, 2.75, 16.95], [-7.14, 1.37, 18.9], [-9.53, 2.75, 19.87], [-9.53, -0.01, 20.84], [-9.54, 2.74, 22.76], [-9.54, -0.01, 23.75], [-7.15, 1.45, 24.56], [-2.38, 1.38, 7.3], [-4.76, 2.75, 8.17], [-4.75, 0.01, 9.19], [-4.77, 2.75, 11.12], [-4.76, 0.0, 12.09], [-2.38, 1.37, 13.06], [-4.76, 0.0, 15.01], [-2.38, 1.37, 15.98], [-4.76, 2.75, 16.95], [-2.38, 1.37, 18.9], [-4.76, 2.75, 19.87], [-4.76, -0.01, 20.84], [-4.76, 2.74, 22.76], [-4.75, -0.01, 23.75], [-2.36, 1.4, 24.6], [-4.76, 5.5, 7.3], [-7.14, -1.37, 8.17], [-7.13, 4.13, 9.19], [-7.15, -1.38, 11.12], [-7.14, 4.12, 12.09], [-4.76, 5.5, 13.06], [-7.14, 4.12, 15.01], [-4.76, 5.5, 15.98], [-7.14, -1.37, 16.95], [-4.76, 5.5, 18.9], [-7.14, -1.37, 19.87], [-7.14, 4.14, 20.85], [-7.15, -1.36, 22.8], [-7.15, 4.15, 23.79], [-4.77, 5.45, 24.59], [-9.52, -2.75, 7.3], [-11.9, -1.37, 8.17], [-11.9, -4.12, 9.19], [-0.01, 2.75, 11.12], [0.0, 0.0, 12.09], [-9.53, -2.75, 13.06], [0.0, 0.0, 15.01], [-9.53, -2.75, 15.98], [0.0, 2.75, 16.95], [-9.53, -2.75, 18.9], [0.0, 2.75, 19.87], [-11.9, -4.12, 20.84], [-11.91, -1.37, 22.78], [-11.89, -4.12, 23.76], [-9.53, -2.8, 24.59], [-11.9, 1.38, 7.3], [-2.37, 6.88, 8.17], [-2.37, 4.13, 9.19], [-2.39, 6.87, 11.12], [-2.38, 4.12, 12.09], [-11.91, 1.37, 13.06], [-2.38, 4.12, 15.01], [0.0, 5.5, 15.98], [-2.38, 6.87, 16.95], [0.0, 5.5, 18.9], [-2.38, 6.87, 19.87], [-2.38, 4.13, 20.84], [-2.39, 6.88, 22.78], [-2.41, 4.13, 23.76], [-0.03, 5.53, 24.6], [-11.12, 2.51, 37.31], [-9.13, 2.52, 37.58], [-11.12, 0.45, 35.51], [-11.12, 2.51, 35.38], [-11.12, 2.51, 33.34], [-11.12, 0.45, 33.34], [-11.13, 0.59, 31.38], [-11.12, 2.59, 31.24], [-11.12, 2.64, 29.09], [-11.13, 0.53, 29.26], [-11.09, 0.37, 27.33], [-11.13, 2.47, 27.0], [-5.17, 4.57, 37.31], [-3.18, 4.58, 37.58], [-5.16, 2.51, 35.51], [-5.16, 4.58, 35.38], [-5.16, 4.58, 33.34], [-5.16, 2.51, 33.34], [-5.18, 2.42, 31.37], [-5.17, 4.52, 31.23], [-5.18, 4.46, 29.04], [-5.16, 2.45, 29.23], [-5.15, 2.58, 27.29], [-5.15, 4.61, 26.98], [-3.18, 6.64, 37.31], [-1.19, 6.64, 37.58], [-3.18, 4.57, 35.51], [-3.18, 6.64, 35.38], [-3.18, 6.64, 33.34], [-3.18, 4.58, 33.34], [-3.19, 4.7, 31.38], [-3.18, 6.71, 31.25], [-3.19, 6.75, 29.12], [-3.19, 4.65, 29.21], [-3.13, 4.47, 27.24], [-3.19, 6.62, 27.03], [-1.2, 0.45, 37.31], [-11.12, -3.67, 37.58], [-1.19, 6.64, 35.51], [-1.19, 0.45, 35.38], [-1.2, 0.45, 33.34], [-1.2, 6.64, 33.34], [-1.19, 6.53, 31.37], [-1.18, 0.4, 31.25], [-1.19, 0.34, 29.11], [-1.2, 6.57, 29.24], [-1.22, 6.74, 27.31], [-1.23, 0.49, 27.03], [-11.12, -1.61, 37.31], [-9.13, -1.61, 37.58], [-11.12, -3.67, 35.51], [-11.12, -1.61, 35.38], [-11.12, -1.61, 33.34], [-11.12, -3.67, 33.34], [-11.1, -3.55, 31.38], [-11.13, -1.54, 31.26], [-11.11, -1.5, 29.12], [-11.11, -3.6, 29.21], [-11.16, -3.77, 27.25], [-11.11, -1.63, 27.03], [-9.13, 4.57, 37.31], [-7.15, 4.58, 37.58], [-9.13, 2.51, 35.51], [-9.13, 4.58, 35.38], [-9.13, 4.58, 33.34], [-9.13, 2.51, 33.34], [-9.14, 2.42, 31.37], [-9.12, 4.52, 31.23], [-9.13, 4.46, 29.04], [-9.13, 2.45, 29.23], [-9.15, 2.58, 27.29], [-9.15, 4.61, 26.98], [-7.15, -1.61, 37.31], [-5.16, -1.61, 37.58], [-7.15, 4.57, 35.51], [-7.15, -1.61, 35.38], [-7.15, -1.61, 33.34], [-7.15, 4.58, 33.34], [-7.14, 4.69, 31.38], [-7.16, -1.54, 31.26], [-7.15, -1.5, 29.13], [-7.15, 4.65, 29.19], [-7.15, 4.47, 27.19], [-7.15, -1.61, 27.04], [-5.17, 0.45, 37.31], [-3.18, 0.45, 37.58], [-5.16, -1.61, 35.51], [-5.16, 0.45, 35.38], [-5.16, 0.45, 33.34], [-5.16, -1.61, 33.34], [-5.17, -1.73, 31.37], [-5.16, 0.4, 31.27], [-5.16, 0.34, 29.16], [-5.17, -1.69, 29.25], [-5.17, -1.49, 27.32], [-5.18, 0.49, 27.1], [-3.18, 2.51, 37.31], [-1.19, 2.52, 37.58], [-3.18, 0.45, 35.51], [-3.18, 2.51, 35.38], [-3.18, 2.51, 33.34], [-3.18, 0.45, 33.34], [-3.16, 0.59, 31.38], [-3.19, 2.59, 31.24], [-3.18, 2.64, 29.09], [-3.18, 0.53, 29.26], [-3.22, 0.37, 27.33], [-3.17, 2.47, 27.0], [-1.2, 4.57, 37.31], [-11.12, 0.45, 37.58], [-1.19, 2.51, 35.51], [-1.19, 4.58, 35.38], [-1.2, 4.58, 33.34], [-1.2, 2.51, 33.34], [-1.22, 2.4, 31.37], [-1.2, 4.52, 31.25], [-1.21, 4.47, 29.1], [-1.19, 2.44, 29.24], [-1.18, 2.6, 27.31], [-1.16, 4.62, 27.03], [-9.13, 0.45, 37.31], [-7.15, 0.45, 37.58], [-9.13, -1.61, 35.51], [-9.13, 0.45, 35.38], [-9.13, 0.45, 33.34], [-9.13, -1.61, 33.34], [-9.15, -1.73, 31.37], [-9.14, 0.4, 31.27], [-9.15, 0.34, 29.16], [-9.13, -1.69, 29.25], [-9.12, -1.5, 27.32], [-9.12, 0.49, 27.1], [-7.15, 2.51, 37.31], [-5.16, 2.52, 37.58], [-7.15, 0.45, 35.51], [-7.15, 2.51, 35.38], [-7.15, 2.51, 33.34], [-7.15, 0.45, 33.34], [-7.14, 0.59, 31.38], [-7.16, 2.59, 31.23], [-7.15, 2.65, 29.07], [-7.15, 0.53, 29.28], [-7.15, 0.38, 27.37], [-7.15, 2.46, 26.98]], "largest_force_eV_per_A": 0.069}, "run_times": ["structure search with the learned potential PET-MAD and D3 (219 atoms): 387 s on 16 vCPUs (AMD EPYC).", "r²SCAN+rVV10 potentials and edges of a bulk crystal in our DFT code (3 atoms): 4 s on 16 vCPUs (AMD EPYC).", "HSE06 band edges of a bulk crystal in our DFT code (3 atoms): 5 s on 16 vCPUs (AMD EPYC).", "r²SCAN+rVV10 relaxation of a slab in our DFT code, 3 runs (75 to 219 atoms): 36 to 1,603 s each on 16 vCPUs (AMD EPYC, Intel Xeon).", "r²SCAN+rVV10 single point of a slab in our DFT code (219 atoms): 294 s on 60 vCPUs (AMD EPYC).", "r²SCAN+rVV10 single point of a slab in our DFT code, 2 runs (75 to 144 atoms): 86 to 144 s each on 16 vCPUs (AMD EPYC)."]}